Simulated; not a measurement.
{"formula": "BaIn7", "space_group": "P4/mmm", "property": "Bader charges", "method": {"name": "r²SCAN, with Bader's analysis of the density", "program": "our DFT code", "known_error": "In our tests on over 100 crystals, our DFT code's and VASP's mean charges of an element differed by 0.01 e in the median, and by about 0.3 e at most, in perchlorates, where our DFT code's match a calculation with all the electrons."}, "notes": ["Sites are numbered by element in the order of the structure's list, and are given only where an element's atoms differ by 0.05 e or more.", "A Bader charge is not an oxidation state: in a salt it's usually smaller, and in an alloy it also counts how the atoms share the space.", "Our own script averages the atoms' charges, and gives any maximum of the density on a bond between two like atoms of a non-metal or metalloid to those atoms.", "Electrons between the atoms, as in an electride, count as an atom's unless the density has a maximum there."], "values": {"mean_charges_e": {"Ba": 1.29, "In": -0.18}, "charges_of_unlike_sites_e": {"In1": -0.21, "In2": -0.31, "In3": -0.11}, "mean_basin_volumes_Å3": {"Ba": 30.9, "In": 29.6}}, "structure": {"cell": {"a": 5.255, "c": 8.631}, "sites": [["Ba", "1a", 0, 0, 0], ["In", "1b", 0, 0, 0.5], ["In", "2h", 0.5, 0.5, 0.1634], ["In", "4i", 0, 0.5, 0.3225]], "relaxed_in": "r²SCAN", "starting_structure": "a guess, made by putting other elements into another crystal's structure, and relaxing or resizing it with learned potentials"}, "ground_state": {"method": "r²SCAN", "program": "our DFT code", "energy_above_hull_meV_per_atom": 0, "magnetic_order": "none"}, "run_times": {"this_property": ["Our DFT code, r²SCAN single point with Bader charges (8 atoms, 384 k-points): 18 s on 4 vCPUs (AMD EPYC)."]}}